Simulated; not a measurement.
{"subject": "Segregation of Mg to the Σ7 (321)[-111] symmetric tilt boundary of Cu (fcc)", "series": ["Guests at the Σ7 (321)[-111] symmetric tilt boundary of Cu (fcc), in which the guest changes", "Mg at the grain boundaries of Cu (fcc), in which the boundary changes", "Mg at the Σ7 (321)[-111] symmetric tilt boundary of fcc metals, in which the host changes"], "method": "Plane-wave PAW r²SCAN, at a cutoff of 450 eV, with no spin–orbit coupling, zero-point energy or entropy. The periodic cell has 200 sites and one guest for every 0.96 nm² of the boundary, 9.1 Å from its images. Its size is fixed, and its second boundary, whose atoms are held, is 12.2 Å away. The learned potential PET-MAD proposed forms at the boundary from 30 starts. r²SCAN relaxed 7 of those forms, mostly the likeliest to be lowest. The perfect crystal, in a cell of 108 sites, was searched likewise. The starts had the guest both on sites and in holes, and an atom that it replaces goes to the perfect crystal. A guest beside a vacancy wasn't tried, and a large one may lie lower there. Relaxations ran to 0.015 eV/Å, looser than the program's default, on 4 k-points with a Gaussian smearing of 0.25 eV. Each energy is a single point on 26 k-points, at a smearing of 0.15 eV, with a search for lower electronic states, extrapolated to no smearing. In those the program solves a few k-points and interpolates to the rest, which isn't its default, and the search's trials take a coarser mesh. The other cells' meshes are about as dense. The other methods are such single points on r²SCAN's lowest structures, scaled to their own volume of Cu: PBEsol (360 eV, lengths × 0.9964) and RPBE (360 eV, lengths × 1.0269). Neighbours are an element's atoms up to 1.25 times as far as its nearest. A segregation energy is a form's energy less that of the guest's lowest form in the perfect crystal, so a negative one means that the boundary binds it. Whether the guest would dissolve or precipitate isn't tested.", "known_errors": "In our tests on 14 cases in metals, twice the area moved the lowest segregation energy by 0.04 eV on average (6% of the mean size, and at most 0.20 eV), and the change in the work of separation by 0.05 eV on average (5% of the mean size, and at most 0.39 eV). Harder searches on other potentials found a form over 0.05 eV lower, in the bulk or at the boundary, in none of 40 random cases, and on the faces in 1 of 40.", "lab_check": "This sort missed its lab check, of segregation energies in metals. Differences between guests' enthalpies in one metal were off by 0.43 eV, or 139% of their measured size. The median of three of our higher-energy boundaries stood for a polycrystal. Ours is the lowest site's energy at 0 K, while a measurement is made hot, and averages over many sites.", "clean_boundary": {"method": "r²SCAN", "crystal": "fcc", "sigma": 7, "disorientation_deg": 38.21, "energy_J_m2": 0.951, "excess_volume_A": 0.25, "work_of_separation_J_m2": 2.79, "roomiest_hole_radius_A": 1.97, "roomiest_hole_radius_in_the_bulk_A": 1.79, "repeat_in_coincidence_cells": 1, "found_by": "A search of 1,609 trials on interatomic potentials, ranked by the learned PET-MAD, varied the grains' slide, the boundary's number of atoms and its repeat, at the crystal's composition. r²SCAN relaxed the lowest candidates, and this is the lowest of those that ended soundly, or the simplest that ties with it."}, "in_the_perfect_crystal": [{"form": "in place of Cu", "r²SCAN": {"site_without_the_guest": {"neighbours": "12 Cu at a mean 2.53 Å", "Voronoi_volume_A3": 11.4}, "guest_to_neighbours_A": {"Cu": [2.58, 2.58, 2.58, 2.58, 2.58, 2.58, 2.58, 2.58, 2.58, 2.58, 2.58, 2.58]}, "guest_Voronoi_volume_A3": 12.2, "largest_move_of_the_host_A": 0.05, "guest_Bader_charge_e": 1.59}}], "at_the_boundary": [{"form": "in place of Cu, 0.8 Å from the plane (the roomiest site)", "such_places_per_nm2": 4.18, "r²SCAN": {"site_without_the_guest": {"neighbours": "12 Cu at a mean 2.64 Å", "Voronoi_volume_A3": 13.2}, "guest_to_neighbours_A": {"Cu": [2.56, 2.62, 2.65, 2.65, 2.66, 2.68, 2.7, 2.7, 2.73, 2.91, 2.96, 2.97, 3.03]}, "guest_Voronoi_volume_A3": 14.3, "largest_move_of_the_host_A": 0.18, "guest_Bader_charge_e": 1.6, "segregation_energy_eV": -0.65}}, {"form": "in place of Cu, 1.1 Å from the plane", "such_places_per_nm2": 4.18, "r²SCAN": {"site_without_the_guest": {"neighbours": "11 Cu at a mean 2.56 Å", "Voronoi_volume_A3": 12.2}, "guest_off_that_site_A": 0.35, "guest_to_neighbours_A": {"Cu": [2.46, 2.51, 2.56, 2.59, 2.64, 2.64, 2.7, 2.8, 2.84, 2.88, 2.88, 3.03]}, "guest_Voronoi_volume_A3": 13.9, "largest_move_of_the_host_A": 0.33, "guest_Bader_charge_e": 1.59, "segregation_energy_eV": -0.36}}, {"form": "in place of Cu, 1.8 Å from the plane", "such_places_per_nm2": 4.18, "r²SCAN": {"site_without_the_guest": {"neighbours": "12 Cu at a mean 2.59 Å", "Voronoi_volume_A3": 12.4}, "guest_to_neighbours_A": {"Cu": [2.53, 2.54, 2.56, 2.59, 2.62, 2.62, 2.68, 2.68, 2.7, 2.75, 2.75, 2.82, 3.06]}, "guest_Voronoi_volume_A3": 13.3, "largest_move_of_the_host_A": 0.12, "guest_Bader_charge_e": 1.59, "segregation_energy_eV": -0.34}}, {"form": "in place of Cu, 0.5 Å from the plane", "such_places_per_nm2": 4.18, "r²SCAN": {"site_without_the_guest": {"neighbours": "12 Cu at a mean 2.59 Å", "Voronoi_volume_A3": 12.3}, "guest_to_neighbours_A": {"Cu": [2.52, 2.55, 2.57, 2.63, 2.63, 2.66, 2.68, 2.68, 2.69, 2.7, 2.75, 2.83]}, "guest_Voronoi_volume_A3": 13.4, "largest_move_of_the_host_A": 0.13, "guest_Bader_charge_e": 1.58, "segregation_energy_eV": -0.31}}, {"form": "in place of Cu, 2.1 Å from the plane", "such_places_per_nm2": 4.18, "r²SCAN": {"site_without_the_guest": {"neighbours": "11 Cu at a mean 2.52 Å", "Voronoi_volume_A3": 11.9}, "guest_off_that_site_A": 0.5, "guest_to_neighbours_A": {"Cu": [2.5, 2.52, 2.61, 2.62, 2.65, 2.66, 2.68, 2.72, 2.87, 2.87, 2.91, 3.03, 3.09]}, "guest_Voronoi_volume_A3": 14.0, "largest_move_of_the_host_A": 0.87, "guest_Bader_charge_e": 1.59, "segregation_energy_eV": -0.23}}, {"form": "in place of Cu, 3.0 Å from the plane", "such_places_per_nm2": 4.18, "r²SCAN": {"site_without_the_guest": {"neighbours": "12 Cu at a mean 2.55 Å", "Voronoi_volume_A3": 11.7}, "guest_to_neighbours_A": {"Cu": [2.5, 2.53, 2.56, 2.59, 2.6, 2.62, 2.64, 2.64, 2.67, 2.7, 2.73, 2.81, 3.1]}, "guest_Voronoi_volume_A3": 12.8, "largest_move_of_the_host_A": 0.25, "guest_Bader_charge_e": 1.59, "segregation_energy_eV": -0.16}}, {"form": "in place of Cu, 0.4 Å from the plane (the tightest site)", "such_places_per_nm2": 4.18, "r²SCAN": {"site_without_the_guest": {"neighbours": "10 Cu at a mean 2.47 Å", "Voronoi_volume_A3": 11.3}, "guest_to_neighbours_A": {"Cu": [2.38, 2.44, 2.45, 2.5, 2.51, 2.53, 2.55, 2.58, 2.7, 2.81]}, "guest_Voronoi_volume_A3": 12.5, "largest_move_of_the_host_A": 0.14, "guest_Bader_charge_e": 1.56, "segregation_energy_eV": 0.2}}], "lowest_form": {"segregation_energy_eV": {"r²SCAN": -0.65, "PBEsol": -0.68, "RPBE": -0.57}, "agreement": "The methods agree on the sign. In r²SCAN, PBEsol and RPBE the boundary binds the guest. They span 0.11 eV, or 16% of the largest."}, "cohesion": {"method": "The cell is parted at the weakest cut that was found for the clean boundary (others may be as weak) by 13 Å of vacuum, with a dipole correction, and relaxed. The change in the work of separation is the guest's energy on the faces less that in its lowest form at the boundary (Rice and Wang's measure), so a positive one strengthens it and a negative one embrittles it. This is ideal brittle parting, with no plasticity, and it matters only as far as the guest gathers there. r²SCAN relaxed 3 of the potential's forms on the faces.", "lab_check": "This sort passed its lab check, of the sign of a guest's effect on cohesion in metals. Most of those measurements are loose, and the size of the change is unchecked.", "with_the_guest_in_its_lowest_form_on_or_just_under_either_face": {"form": "in place of Cu, 0.3 Å beyond the outermost plane of a face", "r²SCAN": {"site_without_the_guest": {"neighbours": "6 Cu at a mean 2.45 Å"}, "guest_off_that_site_A": 0.37, "guest_to_neighbours_A": {"Cu": [2.59, 2.63, 2.69, 2.7, 2.7, 2.71]}, "largest_move_of_the_host_A": 0.09, "guest_Bader_charge_e": 1.36, "change_in_work_function_eV": -0.3, "segregation_energy_eV": -0.87}, "change_in_work_of_separation_eV_per_guest": {"r²SCAN": -0.22, "PBEsol": -0.27, "RPBE": 0.07}, "at_this_coverage": {"r²SCAN": {"J_m2": -0.04, "percent_of_the_clean_work": -1.3}}, "agreement": "The methods disagree on the sign. In r²SCAN and PBEsol it lowers the work of separation of the boundary. In RPBE it raises the work of separation of the boundary. They span 0.34 eV, or 126% of the largest."}, "with_the_guest_left_where_that_cut_finds_it": {"form": "in place of Cu, 0.1 Å beneath the outermost plane of a face", "r²SCAN": {"site_without_the_guest": {"neighbours": "9 Cu at a mean 2.51 Å"}, "guest_off_that_site_A": 0.71, "guest_to_neighbours_A": {"Cu": [2.59, 2.62, 2.63, 2.65, 2.68, 2.69, 3.09, 3.12, 3.15, 3.16]}, "largest_move_of_the_host_A": 0.08, "guest_Bader_charge_e": 1.48, "change_in_work_function_eV": -0.11, "segregation_energy_eV": -0.68}, "change_in_work_of_separation_eV_per_guest": {"r²SCAN": -0.03, "PBEsol": -0.04, "RPBE": 0.14}, "at_this_coverage": {"r²SCAN": {"J_m2": -0.01, "percent_of_the_clean_work": -0.2}}, "agreement": "In RPBE it raises the work of this parting, which isn't the easiest. In r²SCAN and PBEsol the value is within 0.05 eV of zero. They span 0.18 eV, or 129% of the largest."}}, "structure": {"about": "The lowest form at the boundary, relaxed in r²SCAN, in Å, from the guest outwards. The boundary is normal to z.", "cell": [[8.258, -3.862, 0.0], [8.258, 7.724, 0.0], [0.0, 0.0, 24.392]], "atoms": "Mg 0.00 0.00 0.00; Cu -2.25 -1.21 0.17; Cu -2.27 1.30 0.11; Cu 1.74 0.94 1.77; Cu -0.17 -2.64 0.12; Cu -0.12 2.43 -1.08; Cu 1.99 0.96 -1.51; Cu 1.79 -1.55 1.30; Cu 1.96 -1.52 -1.08; Cu -0.31 2.38 1.29; Cu -0.12 -1.72 -2.35; Cu -2.16 -0.32 -2.00; Cu -0.09 0.74 -2.88; Cu -0.40 -1.68 2.49; Cu -0.39 0.75 3.11; Cu 1.98 2.66 0.18; Cu -2.45 -0.29 2.27; Cu -2.18 2.15 -2.33; Cu -2.17 -2.91 -1.48; Cu 1.97 -0.65 -3.40; Cu 1.64 -0.65 3.64; Cu -2.47 2.19 2.50; Cu 4.02 -1.14 0.18; Cu 4.00 1.29 0.10; Cu -2.47 -2.99 1.68; Cu -2.04 3.86 -0.14; Cu 3.75 -0.28 2.30; Cu 4.06 -0.31 -2.00; Cu 1.99 3.55 -2.00; Cu 1.67 3.58 2.29; Cu -4.23 0.94 -1.44; Cu -0.08 -4.17 -1.99; Cu -4.29 -1.51 -1.08; Cu -0.09 3.22 -3.41; Cu 1.98 -3.15 -2.88; Cu 1.98 1.85 -3.85; Cu 1.67 -3.13 3.12; Cu -0.40 -4.15 2.29; Cu 1.67 1.86 4.08; Cu -2.15 -2.02 -3.85; Cu -2.15 0.49 -4.33; Cu -4.50 0.87 1.64; Cu -0.42 3.22 3.64; Cu -0.08 -0.91 -4.79; Cu -4.46 -1.55 1.28; Cu 3.75 2.21 2.50; Cu -0.10 4.83 -1.48; Cu -0.07 -5.06 0.19; Cu -0.40 4.76 1.69; Cu -0.42 -0.89 5.00; Cu 4.03 2.16 -2.35; Cu -2.46 -2.01 4.05; Cu -2.47 0.51 4.56; Cu -4.23 -0.65 -3.41; Cu -0.08 -3.38 -4.33; Cu -0.07 1.56 -5.28; Cu 4.15 3.84 -0.15; Cu -0.41 -3.35 4.57; Cu -0.41 1.58 5.51; Cu -4.55 -0.65 3.62; Cu 3.73 -2.02 4.03; Cu 3.72 0.52 4.57; Cu 4.05 0.49 -4.33; Cu -4.21 1.84 -3.83; Cu -4.21 -3.14 -2.89; Cu -2.15 2.95 -4.78; Cu -2.15 -4.51 -3.41; Cu 1.99 -2.31 -5.28; Cu 1.99 0.19 -5.78; Cu -6.18 -0.03 -0.14; Cu 1.65 -2.29 5.51; Cu 1.64 0.21 6.00; Cu -2.48 -4.51 3.64; Cu -2.49 2.97 5.00; Cu -4.53 -3.11 3.14; Cu 1.98 4.35 -4.33; Cu 5.89 2.33 1.28; Cu 1.65 4.38 4.57; Cu 6.08 2.38 -1.07; Cu 5.80 0.75 3.13; Cu -2.13 -1.19 -6.22; Cu 6.11 0.72 -2.87; Cu -6.34 -2.62 0.09; Cu -0.09 5.70 -3.85; Cu 3.71 2.97 5.01; Cu 4.05 2.95 -4.79; Cu -6.33 -1.71 -2.36; Cu -2.48 -1.17 6.43; Cu -0.08 4.05 -5.78; Cu 2.00 2.68 -6.23; Cu -4.20 -2.30 -5.28; Cu -4.20 0.19 -5.78; Cu -2.14 1.30 -6.70; Cu -2.14 -3.67 -5.78; Cu -0.07 -2.56 -6.70; Cu 1.64 2.70 6.45; Cu -0.05 -0.09 -7.21; Cu -0.42 4.07 6.00; Cu -6.61 -1.67 2.49; Cu -0.42 -2.53 6.94; Cu -0.42 -0.07 7.42; Cu -2.48 -3.65 6.00; Cu -2.49 1.33 6.93; Cu -4.54 -2.28 5.51; Cu 3.71 -1.17 6.43; Cu -4.55 0.21 5.99; Cu 4.06 -1.19 -6.22; Cu 4.05 1.30 -6.70; Cu -6.28 -0.91 -4.80; Cu 3.70 1.33 6.94; Cu -0.06 2.36 -7.64; Cu -0.07 -5.05 -6.23; Cu 2.00 -1.50 -7.64; Cu 5.78 1.58 5.52; Cu -0.42 -5.03 6.44; Cu 1.64 -1.46 7.88; Cu 6.12 1.55 -5.28; Cu -0.43 2.40 7.89; Cu -6.61 -0.90 5.01; Cu -2.12 3.77 -7.21; Cu 1.99 1.03 -8.17; Cu 1.64 -3.93 7.42; Cu 1.63 1.05 8.38; Cu -2.10 -0.34 -8.58; Cu -4.19 -1.50 -7.64; Cu -2.14 -2.83 -8.17; Cu 7.86 1.85 4.06; Cu 4.07 3.78 -7.21; Cu 3.71 3.80 7.42; Cu -2.49 -0.32 8.80; Cu -2.50 -2.81 8.37; Cu -4.56 -1.46 7.88; Cu -4.20 1.03 -8.17; Cu -0.05 -1.74 -9.09; Cu 5.77 -0.07 7.42; Cu -0.44 -1.69 9.33; Cu 2.03 3.53 -8.58; Cu 4.09 -0.34 -8.58; Cu -0.07 4.89 -8.18; Cu -6.27 -2.56 -6.71; Cu -6.25 -0.09 -7.21; Cu 3.70 -0.33 8.80; Cu -0.04 -4.20 -8.58; Cu -2.12 2.13 -9.09; Cu -4.56 1.05 8.37; Cu 1.63 3.54 8.80; Cu -0.44 4.91 8.37; Cu -0.43 -4.19 8.80; Cu -0.05 0.67 -9.75; Cu -2.51 2.17 9.33; Cu -0.42 0.74 9.87; Cu -6.62 -2.53 6.94; Cu 5.76 2.40 7.88; Cu 6.13 2.36 -7.64; Cu 2.01 -0.72 -9.92; Cu 4.08 2.13 -9.09; Cu 3.68 2.17 9.33; Cu 1.61 -0.65 10.21; Cu -0.05 3.15 -9.92; Cu 2.01 -3.19 -9.75; Cu 1.64 -3.12 9.87; Cu -0.46 3.21 10.21; Cu -4.18 -0.72 -9.92; Cu -2.12 -1.86 -10.54; Cu 2.01 2.00 -10.54; Cu 1.62 1.94 10.75; Cu -4.18 -3.19 -9.75; Cu -2.12 -4.58 -9.92; Cu -6.25 -1.73 -9.09; Cu -2.25 0.54 -10.92; Cu -2.51 -1.92 10.75; Cu -4.58 -0.65 10.21; Cu -4.55 -3.12 9.87; Cu -2.51 0.52 11.13; Cu -0.19 -3.32 -10.92; Cu -2.52 -4.51 10.21; Cu 4.08 -1.86 -10.54; Cu 5.77 0.74 9.87; Cu 3.69 -1.92 10.74; Cu 6.14 0.67 -9.75; Cu -6.64 -1.69 9.33; Cu -0.45 -3.34 11.13; Cu 3.94 0.54 -10.92; Cu 3.68 0.52 11.13; Cu 1.88 4.40 -10.92; Cu -0.05 -5.72 -10.54; Cu -0.56 -0.94 12.00; Cu 1.62 4.39 11.13; Cu 1.58 0.21 -11.99; Cu -0.41 1.63 -12.11; Cu 1.66 -2.23 -12.11; Cu -2.62 2.92 12.00; Cu -0.49 4.07 -11.99; Cu -2.55 -3.65 -11.99; Cu 3.57 2.92 12.00; Cu -4.61 0.21 -11.99; Cu -4.54 -2.23 -12.11; Cu 7.81 1.94 10.75; Cu 5.79 1.63 -12.11; Cu -6.75 -0.94 12.00"}, "run_times": ["relaxations with the learned potential PET-MAD, which propose the guest's sites, 3 runs (108 to 200 atoms): 157 to 321 s each on 16 vCPUs (AMD EPYC, Intel Xeon).", "r²SCAN relaxation, 4 runs (108 to 109 atoms): 95 to 590 s each on 8 vCPUs (AMD EPYC).", "r²SCAN single point, with a search for lower electronic states, in the DFT code (108 atoms): 354 s on 16 vCPUs (AMD EPYC).", "r²SCAN single point, with a search for lower electronic states, in the DFT code, 3 runs (108 to 200 atoms): 30 to 103 s each on one H200.", "PBEsol stresses of the perfect crystal, for its lattice, in the DFT code (1 atoms): 4 s on 16 vCPUs (AMD EPYC).", "PBEsol single point, with a search for lower electronic states, in the DFT code, 2 runs (108 atoms): 319 to 541 s each on 8 vCPUs (AMD EPYC).", "RPBE stresses of the perfect crystal, for its lattice, in the DFT code (1 atoms): 5 s on 16 vCPUs (AMD EPYC).", "RPBE single point, with a search for lower electronic states, in the DFT code, 2 runs (108 atoms): 466 to 658 s each on 8 vCPUs (AMD EPYC).", "r²SCAN relaxation, 11 runs (200 atoms): 145 to 591 s each on 16 vCPUs (AMD EPYC, Intel Xeon).", "r²SCAN single point, with a search for lower electronic states, in the DFT code, 7 runs (200 atoms): 1,080 to 1,338 s each on 32 vCPUs (AMD EPYC, AMD EPYC 9755, Intel Xeon).", "PBEsol single point, with a search for lower electronic states, in the DFT code, 3 runs (200 atoms): 33 to 48 s each on one H100.", "PBEsol single point, with a search for lower electronic states, in the DFT code, 2 runs (200 atoms): 28 to 39 s each on one H200.", "RPBE single point, with a search for lower electronic states, in the DFT code, 3 runs (200 atoms): 34 to 48 s each on one H100.", "RPBE single point, with a search for lower electronic states, in the DFT code, 2 runs (200 atoms): 29 to 41 s each on one H200.", "r²SCAN relaxation, 4 runs (200 to 201 atoms): 13 to 15 s each on one H100.", "r²SCAN single point, with a search for lower electronic states, in the DFT code, 3 runs (200 to 201 atoms): 108 to 120 s each on one H100."]}